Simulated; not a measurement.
{"formula": "Y4Pt2Zn5", "space_group": "P2/m", "property": "Bader charges", "method": {"name": "r²SCAN, with Bader's analysis of the density", "program": "our DFT code", "known_error": "In our tests on over 100 crystals, our DFT code's and VASP's mean charges of an element differed by 0.01 e in the median, and by about 0.3 e at most, in perchlorates, where our DFT code's match a calculation with all the electrons."}, "notes": ["Sites are numbered by element in the order of the structure's list, and are given only where an element's atoms differ by 0.05 e or more.", "A Bader charge is not an oxidation state: in a salt it's usually smaller, and in an alloy it also counts how the atoms share the space.", "Our own script averages the atoms' charges, and gives any maximum of the density on a bond between two like atoms of a non-metal or metalloid to those atoms.", "Electrons between the atoms, as in an electride, count as an atom's unless the density has a maximum there.", "The values leave out spin–orbit coupling."], "structure": {"cell": {"a": 7.026, "b": 3.626, "c": 9.175, "beta": 93.29}, "sites": [["Y", "2m", 0.2502, 0, 0.5519], ["Y", "2m", 0.3231, 0, 0.1288], ["Pt", "2n", 0.4341, 0.5, 0.3505], ["Zn", "1b", 0, 0.5, 0], ["Zn", "2n", 0.0526, 0.5, 0.2958], ["Zn", "2n", 0.2908, 0.5, 0.8403]], "relaxed_in": "r²SCAN", "starting_structure": "a guess, made by putting other elements into a known structure and scaling its cell"}, "values": {"mean_charges_e": {"Y": 1.63, "Pt": -1.7, "Zn": -0.62}, "charges_of_unlike_sites_e": {"Y1": 1.67, "Y2": 1.6, "Zn1": -0.63, "Zn2": -0.68, "Zn3": -0.57}, "mean_basin_volumes_Å3": {"Y": 16.4, "Pt": 26.0, "Zn": 23.1}}, "ground_state": {"method": "r²SCAN", "program": "our DFT code", "energy_above_hull_meV_per_atom": 140, "magnetic_order": "none"}, "run_times": {"this_property": ["Our DFT code, r²SCAN single point with Bader charges (11 atoms, 378 k-points): 22 s on 16 vCPUs (AMD EPYC)."]}}